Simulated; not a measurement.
{"material": "I-4 ZnAl₂Se₄(100) on R-3m Ba₃As₂O₈(01-15)", "family": "junctions of semiconductors and insulators", "design": {"substrate": "Ba3As2O8", "film": "ZnAl2Se4", "fit": 1}, "method": "One abrupt interface between two stoichiometric slabs in vacuum, at 0 K, with the film strained to the substrate. Indices are on the axes of each space group's standard setting. Each crystal was relaxed beforehand in r²SCAN+rVV10 in VASP. The learned potential PET-MAD ranked its faces and endings, and with D3 chose the arrangement, and but for magnetic metals and some other magnets set the film's thinning and inner displacements and each slab's far face, which DFT holds as they are. r²SCAN+rVV10 in our DFT code (PAW, 480 eV, dipole correction) relaxed up to 6 Å on each side of the interface, and the same atoms of each slab alone, for up to three pairs of endings. The values are those of the pair with the highest work of separation less the cost of its two cuts, which is the potential's less what the bare slabs gain in DFT. Band edges are those of the unstrained bulk crystals in HSE06, plus any spin–orbit shift from r²SCAN in VASP, lined up by the atoms' potentials in each slab's middle, and followed to the interface along any field there.", "check_against_measurements": {"summary": "The valence offsets were compared with published measurements on 103 pairs, whatever face was measured, and the conduction offsets on 40, many of them derived from measured gaps. They were 0.91 and 0.93 eV off (root mean square). Half of the valence offsets were within 0.38 eV, but 19 missed by over 1 eV, and the worst by 3.9 eV. Sorted afterwards, those with a face that is said to be made neutral by a partly filled plane, or with a warning of a field, did no better than predicting no change, and those with a gap of over 6 eV were about 1.2 eV off. The work and the dipole are unchecked. About a fifth of the library was added after this comparison: most of its magnets, ordered alloys and semimetals, every crystal of over 24 atoms, and those with Pr, Nd or a noble gas.", "properties": {"valence offset": {"bar": "missed, with a mean error in a change of 0.92 eV, against a bar of 0.35 and 1.76 for predicting no change", "least_change_taken_as_resolved": "0.95 eV"}, "conduction offset": {"bar": "missed, with a mean error in a change of 0.70 eV, against a bar of 0.35 and 1.42 for predicting no change", "least_change_taken_as_resolved": "0.95 eV"}}}, "known_limit": "Our DFT code often warns that a k-mesh, which is shifted off Γ, lacks the crystal's symmetry. For 107 bulk crystals with that warning, the HSE06 gaps were within 0.1 eV of VASP's. Its effect on the slabs is untested.", "warnings": ["Nothing tests how far the two crystals would react in time, or whether this interface could be grown. Other faces, endings or oxygen contents can give very different values."], "caution": "Some of these results are doubtful; see the notes after them.", "substrate": {"formula": "Ba3As2O8", "space_group": "R-3m", "lattice_lengths_A": [5.752, 5.752, 21.204], "face": "(01-15)", "cells_in_the_ending": 1, "outer_planes_before_relaxing": "O₃, O at 0.7 Å, Ba₃As₂ at 1.2 Å, O at 1.7 Å", "on_the_relaxed_bare_face": "each element's outermost atom lies at a depth of 0.0 Å for O, 1.0 Å for As and 1.0 Å for Ba", "hse06_gap_eV": 6.27, "r2scan_rvv10_gap_without_spin_orbit_coupling_eV": 5.1, "spin_orbit_coupling_included": true, "bare_ionisation_energy_eV": 7.75, "bare_electron_affinity_eV": 1.48}, "film": {"formula": "ZnAl2Se4", "space_group": "I-4", "lattice_lengths_A": [5.543, 5.543, 10.852], "face": "(100)", "cells_in_the_ending": 1, "outer_planes_before_relaxing": "Se₂, ZnAl₂ at 1.5 Å, Se₄ at 2.8 Å (the cut goes through a plane of Se₄, and leaves it partly filled, with Se₂)", "on_the_relaxed_bare_face": "each element's outermost atom lies at a depth of 0.0 Å for Se, 1.3 Å for Al and 1.8 Å for Zn", "note": "The lattice lengths are the unstrained crystal's, and the bare levels the strained film's.", "hse06_gap_eV": 3.23, "r2scan_rvv10_gap_without_spin_orbit_coupling_eV": 2.89, "spin_orbit_coupling_included": true, "bare_ionisation_energy_eV": 7.29, "bare_electron_affinity_eV": 4.06}, "fit": "2 cells of ZnAl₂Se₄(100) on 2 of Ba₃As₂O₈(01-15), with [010] along [2-1-10], in 125.4 Å² and 254 atoms; the film is strained by +3.8% and +0.5% in the plane and −1.9% along its normal", "values": {"valence_offset_eV": 1.19, "conduction_offset_eV": -1.85, "work_of_separation_J_per_m2": 0.47, "shortest_distance_across_A": 1.79, "interface_dipole_eV": 0.73, "alignment": "straddling (type I), with the lower conduction edge in ZnAl₂Se₄ and the higher valence edge in ZnAl₂Se₄"}, "standard_errors": {}, "definitions": {"valence_offset_eV": "The film's valence edge less the substrate's.", "conduction_offset_eV": "The film's conduction edge less the substrate's.", "work_of_separation_J_per_m2": "The energy to part the interface into two relaxed slabs, with the film still strained.", "shortest_distance_across_A": "The shortest distance between an atom of the substrate and one of the film.", "interface_dipole_eV": "How far joining raises the film's levels against the substrate's, from where a common vacuum level puts them."}, "search": ["the learned potential PET-MAD, with D3's dispersion, relaxed 32 placings, and has a work of separation of 0.49 J/m² for this one", "Ba₃As₂O₈ ends, before relaxing and in one cell of its face, in O₃, O at 0.7 Å, Ba₃As₂ at 1.2 Å, O at 1.7 Å", "ZnAl₂Se₄ ends, before relaxing and in one cell of its face, in Se₂, ZnAl₂ at 1.5 Å, Se₄ at 2.8 Å (the cut goes through a plane of Se₄, and leaves it partly filled, with Se₂)"], "other_endings": [], "bonding": "shortest distance across 1.79 Å (Al–O, the film's atom first); contacts within 1.17 times their covalent radii and 0.7 Å of both atoms' shortest: Al–O 0.8 per nm² at 1.79 Å, Se–Ba 4.8 per nm² at 3.20–3.50 Å", "structure": {"cell_A": [[5.752, 0.0, 0.0], [0.0, 21.806, 0.0], [0.0, 0.0, 53.76]], "symbols": "O O O O As Ba Ba Ba As O O O O O O O O As Ba Ba Ba As O O O O O O O O As Ba Ba Ba As O O O O O O O O As Ba Ba Ba As O O O O O O O O As Ba Ba Ba As O O O O O O O O As Ba Ba Ba As O O O O O O O O As Ba Ba Ba As O O O O O O O O As Ba Ba Ba As O O O O O O O O As Ba Ba Ba As O O O O O O O O As Ba Ba Ba As O O O O O O O O As Ba Ba Ba As O O O O O O O O As Ba Ba Ba As O O O O Se Se Zn Al Al Se Se Se Se Zn Al Al Se Se Se Se Zn Al Al Se Se Se Se Zn Al Al Se Se Se Se Zn Al Al Se Se Se Se Zn Al Al Se Se Se Se Zn Al Al Se Se Se Se Zn Al Al Se Se Se Se Zn Al Al Se Se Se Se Zn Al Al Se Se Se Se Zn Al Al Se Se Se Se Zn Al Al Se Se Se Se Zn Al Al Se Se Se Se Zn Al Al Se Se", "substrate_atoms": 156, "positions_from_the_learned_potential_A": [[0.49, 1.59, 7.34], [1.4, 5.03, 7.48], [4.27, 4.91, 7.62], [2.94, 9.75, 7.98], [5.74, 5.18, 8.37], [0.03, 9.5, 8.62], [2.69, 2.91, 8.37], [2.88, 7.0, 8.53], [0.12, 0.47, 8.51], [5.71, 6.86, 8.82], [4.38, 0.8, 9.3], [1.39, 0.64, 9.66], [0.13, 4.24, 9.78], [2.89, 5.57, 10.62], [4.29, 8.68, 10.69], [1.5, 8.69, 10.65], [2.88, 2.83, 11.15], [2.89, 8.91, 11.61], [5.74, 2.38, 11.55], [0.0, 6.6, 11.67], [2.87, 0.06, 11.87], [2.88, 4.4, 11.82], [2.85, 10.5, 12.21], [1.49, 4.59, 12.79], [4.26, 4.59, 12.79], [2.88, 7.81, 12.89], [0.0, 9.25, 13.77], [4.26, 1.57, 13.87], [1.49, 1.57, 13.87], [0.0, 6.55, 14.46], [2.88, 1.8, 14.83], [2.88, 6.14, 14.86], [2.88, 10.43, 14.94], [0.0, 3.81, 15.03], [0.0, 8.15, 15.06], [2.88, 3.4, 15.43], [4.36, 8.38, 16.02], [1.39, 8.38, 16.02], [2.88, 0.7, 16.12], [0.0, 2.14, 17.0], [1.39, 5.36, 17.1], [4.36, 5.36, 17.1], [2.88, 10.35, 17.69], [0.0, 5.59, 18.06], [0.0, 9.93, 18.08], [2.88, 3.32, 18.17], [2.88, 7.6, 18.26], [0.0, 1.04, 18.29], [0.0, 7.19, 18.66], [4.36, 1.27, 19.25], [1.39, 1.27, 19.25], [5.75, 4.5, 19.35], [2.88, 5.93, 20.23], [4.26, 9.15, 20.33], [1.49, 9.15, 20.33], [2.86, 3.21, 20.95], [2.88, 9.35, 21.29], [0.01, 2.82, 21.26], [5.73, 7.16, 21.46], [2.87, 0.47, 21.63], [2.86, 4.83, 21.5], [5.74, 0.07, 21.93], [1.45, 5.03, 22.42], [4.25, 5.01, 22.45], [2.87, 8.18, 22.49], [5.73, 9.57, 23.32], [4.11, 1.88, 24.06], [1.38, 1.97, 23.84], [5.69, 6.96, 24.21], [2.69, 2.37, 24.84], [2.86, 6.79, 24.62], [5.74, 21.6, 24.74], [5.69, 4.34, 24.58], [5.72, 8.62, 24.73], [2.68, 4.01, 25.12], [4.3, 8.84, 25.59], [1.42, 8.82, 25.53], [2.38, 1.46, 26.35], [3.37, 12.5, 7.34], [4.27, 15.93, 7.48], [1.39, 15.81, 7.62], [0.06, 20.65, 7.98], [2.86, 16.08, 8.37], [2.91, 20.4, 8.62], [5.56, 13.81, 8.37], [0.0, 17.9, 8.53], [2.99, 11.38, 8.51], [2.83, 17.76, 8.82], [1.5, 11.71, 9.3], [4.26, 11.54, 9.66], [3.0, 15.14, 9.78], [0.02, 16.48, 10.62], [1.41, 19.58, 10.69], [4.38, 19.59, 10.65], [0.01, 13.74, 11.15], [0.01, 19.81, 11.61], [2.87, 13.28, 11.55], [2.88, 17.5, 11.67], [5.75, 10.96, 11.87], [0.0, 15.3, 11.82], [5.73, 21.41, 12.21], [4.36, 15.5, 12.79], [1.39, 15.5, 12.79], [5.75, 18.72, 12.89], [2.88, 20.15, 13.77], [1.39, 12.47, 13.87], [4.36, 12.47, 13.87], [2.88, 17.46, 14.46], [0.0, 12.7, 14.83], [0.0, 17.05, 14.86], [0.0, 21.33, 14.94], [2.88, 14.71, 15.03], [2.88, 19.05, 15.06], [0.0, 14.3, 15.43], [1.49, 19.29, 16.02], [4.26, 19.29, 16.02], [5.75, 11.61, 16.12], [2.88, 13.04, 17.0], [4.26, 16.26, 17.1], [1.49, 16.26, 17.1], [-0.0, 21.25, 17.69], [2.88, 16.5, 18.06], [2.88, 20.84, 18.08], [0.0, 14.22, 18.17], [-0.0, 18.51, 18.26], [2.88, 11.94, 18.29], [2.88, 18.09, 18.66], [1.49, 12.18, 19.25], [4.26, 12.18, 19.25], [2.88, 15.4, 19.35], [0.0, 16.83, 20.23], [1.39, 20.06, 20.33], [4.36, 20.06, 20.33], [5.75, 14.15, 20.89], [5.75, 20.29, 21.28], [2.91, 13.7, 21.25], [2.9, 18.01, 21.43], [0.01, 11.38, 21.54], [0.03, 15.73, 21.5], [2.88, 10.92, 21.95], [4.39, 15.96, 22.45], [1.43, 15.99, 22.42], [0.01, 19.19, 22.56], [2.92, 20.57, 23.51], [1.47, 13.08, 23.35], [4.48, 12.87, 23.74], [2.9, 17.85, 24.2], [0.21, 13.24, 24.5], [0.02, 17.61, 24.58], [2.82, 10.86, 24.7], [2.95, 15.14, 24.54], [2.89, 19.46, 24.81], [0.13, 14.87, 24.97], [1.45, 19.64, 25.64], [4.3, 19.62, 25.7], [0.68, 12.18, 25.71], [4.38, 16.62, 46.42], [1.42, 13.85, 46.3], [3.24, 6.55, 44.59], [2.51, 12.99, 44.5], [5.72, 15.29, 45.1], [1.46, 11.06, 43.6], [4.37, 8.49, 43.54], [4.38, 13.94, 43.49], [1.35, 16.52, 43.46], [0.0, 12.44, 42.12], [0.02, 7.09, 42.15], [2.89, 9.76, 42.14], [4.34, 16.54, 40.85], [1.49, 13.93, 40.79], [1.39, 8.48, 40.76], [4.3, 11.08, 40.71], [2.88, 17.93, 39.42], [2.88, 12.52, 39.42], [0.0, 15.23, 39.42], [1.46, 11.08, 38.13], [4.37, 8.48, 38.07], [4.27, 13.93, 38.04], [1.43, 16.53, 37.99], [0.01, 12.48, 36.7], [0.0, 17.97, 36.7], [2.88, 9.77, 36.7], [4.33, 16.53, 35.41], [1.49, 13.93, 35.35], [1.39, 8.48, 35.32], [4.3, 11.08, 35.27], [2.88, 17.93, 33.98], [2.88, 12.52, 33.98], [0.0, 15.23, 33.98], [1.44, 11.01, 32.81], [4.39, 8.51, 32.73], [4.25, 13.92, 32.6], [1.41, 16.58, 32.55], [5.69, 12.31, 31.42], [5.75, 18.1, 31.32], [2.85, 9.73, 31.38], [4.43, 16.57, 30.05], [1.28, 13.87, 30.14], [1.39, 8.53, 29.94], [4.26, 10.98, 29.89], [2.56, 17.6, 28.98], [3.13, 12.91, 29.15], [5.75, 15.2, 28.53], [4.23, 13.81, 27.38], [1.49, 16.45, 27.28], [4.38, 5.72, 46.42], [1.42, 2.95, 46.3], [3.24, 17.46, 44.59], [2.51, 2.09, 44.5], [5.72, 4.39, 45.1], [1.46, 0.16, 43.6], [4.37, 19.39, 43.54], [4.38, 3.03, 43.49], [1.35, 5.61, 43.46], [0.0, 1.54, 42.12], [0.02, 18.0, 42.15], [2.89, 20.67, 42.14], [4.34, 5.64, 40.85], [1.49, 3.03, 40.79], [1.39, 19.38, 40.76], [4.3, 0.18, 40.71], [2.88, 7.03, 39.42], [2.88, 1.62, 39.42], [0.0, 4.32, 39.42], [1.46, 0.18, 38.13], [4.37, 19.38, 38.07], [4.27, 3.03, 38.04], [1.43, 5.63, 37.99], [0.01, 1.58, 36.7], [0.0, 7.07, 36.7], [2.88, 20.68, 36.7], [4.33, 5.63, 35.41], [1.49, 3.03, 35.35], [1.39, 19.38, 35.32], [4.3, 0.18, 35.27], [2.88, 7.03, 33.98], [2.88, 1.62, 33.98], [0.0, 4.32, 33.98], [1.45, 0.21, 32.61], [4.3, 19.47, 32.62], [4.34, 2.97, 32.58], [1.46, 5.63, 32.56], [0.0, 1.52, 31.01], [0.02, 7.11, 31.34], [2.89, 20.78, 31.15], [4.43, 5.55, 30.15], [1.73, 2.91, 29.83], [1.34, 19.46, 29.84], [4.21, 0.16, 29.55], [2.67, 6.65, 29.01], [2.98, 1.82, 28.0], [0.24, 4.37, 28.65], [4.95, 2.82, 27.27], [1.18, 6.04, 27.35]], "relaxed_positions_A": [[0.49, 1.59, 7.34], [1.4, 5.03, 7.48], [4.27, 4.91, 7.62], [2.94, 9.75, 7.98], [5.74, 5.18, 8.37], [0.03, 9.5, 8.62], [2.69, 2.91, 8.37], [2.88, 7.0, 8.53], [0.12, 0.47, 8.51], [5.71, 6.86, 8.82], [4.38, 0.8, 9.3], [1.39, 0.64, 9.66], [0.13, 4.24, 9.78], [2.89, 5.57, 10.62], [4.29, 8.68, 10.69], [1.5, 8.69, 10.65], [2.88, 2.83, 11.15], [2.89, 8.91, 11.61], [5.74, 2.38, 11.55], [0.0, 6.6, 11.67], [2.87, 0.06, 11.87], [2.88, 4.4, 11.82], [2.85, 10.5, 12.21], [1.49, 4.59, 12.79], [4.26, 4.59, 12.79], [2.88, 7.81, 12.89], [0.0, 9.25, 13.77], [4.26, 1.57, 13.87], [1.49, 1.57, 13.87], [0.0, 6.55, 14.46], [2.88, 1.8, 14.83], [2.88, 6.14, 14.86], [2.88, 10.43, 14.94], [0.0, 3.81, 15.03], [0.0, 8.15, 15.06], [2.88, 3.4, 15.43], [4.36, 8.38, 16.02], [1.39, 8.38, 16.02], [2.88, 0.7, 16.12], [0.0, 2.14, 17.0], [1.39, 5.36, 17.1], [4.36, 5.36, 17.1], [2.88, 10.35, 17.69], [0.0, 5.59, 18.06], [0.0, 9.93, 18.08], [2.88, 3.32, 18.17], [2.88, 7.6, 18.26], [0.0, 1.04, 18.29], [0.0, 7.19, 18.66], [4.36, 1.27, 19.25], [1.39, 1.27, 19.25], [5.75, 4.5, 19.35], [2.88, 5.93, 20.23], [4.26, 9.15, 20.33], [1.49, 9.15, 20.33], [2.86, 3.21, 20.95], [2.88, 9.36, 21.28], [0.0, 2.81, 21.25], [5.74, 7.16, 21.45], [2.87, 0.46, 21.62], [2.85, 4.83, 21.5], [5.75, 0.07, 21.92], [1.45, 5.03, 22.42], [4.25, 5.01, 22.45], [2.87, 8.19, 22.49], [5.74, 9.56, 23.33], [4.1, 1.87, 24.07], [1.37, 1.96, 23.84], [5.7, 6.95, 24.22], [2.69, 2.36, 24.84], [2.86, 6.78, 24.6], [5.74, 21.58, 24.72], [5.68, 4.32, 24.56], [5.73, 8.6, 24.74], [2.68, 4.01, 25.11], [4.3, 8.83, 25.59], [1.43, 8.8, 25.54], [2.37, 1.46, 26.35], [3.37, 12.5, 7.34], [4.27, 15.93, 7.48], [1.39, 15.81, 7.62], [0.06, 20.65, 7.98], [2.86, 16.08, 8.37], [2.91, 20.4, 8.62], [5.56, 13.81, 8.37], [0.0, 17.9, 8.53], [2.99, 11.38, 8.51], [2.83, 17.76, 8.82], [1.5, 11.71, 9.3], [4.26, 11.54, 9.66], [3.0, 15.14, 9.78], [0.02, 16.48, 10.62], [1.41, 19.58, 10.69], [4.38, 19.59, 10.65], [0.01, 13.74, 11.15], [0.01, 19.81, 11.61], [2.87, 13.28, 11.55], [2.88, 17.5, 11.67], [5.75, 10.96, 11.87], [0.0, 15.3, 11.82], [5.73, 21.41, 12.21], [4.36, 15.5, 12.79], [1.39, 15.5, 12.79], [5.75, 18.72, 12.89], [2.88, 20.15, 13.77], [1.39, 12.47, 13.87], [4.36, 12.47, 13.87], [2.88, 17.46, 14.46], [0.0, 12.7, 14.83], [0.0, 17.05, 14.86], [0.0, 21.33, 14.94], [2.88, 14.71, 15.03], [2.88, 19.05, 15.06], [0.0, 14.3, 15.43], [1.49, 19.29, 16.02], [4.26, 19.29, 16.02], [5.75, 11.61, 16.12], [2.88, 13.04, 17.0], [4.26, 16.26, 17.1], [1.49, 16.26, 17.1], [0.0, 21.25, 17.69], [2.88, 16.5, 18.06], [2.88, 20.84, 18.08], [0.0, 14.22, 18.17], [0.0, 18.51, 18.26], [2.88, 11.94, 18.29], [2.88, 18.09, 18.66], [1.49, 12.18, 19.25], [4.26, 12.18, 19.25], [2.88, 15.4, 19.35], [0.0, 16.83, 20.23], [1.39, 20.06, 20.33], [4.36, 20.06, 20.33], [5.75, 14.15, 20.9], [5.75, 20.29, 21.28], [2.91, 13.69, 21.24], [2.9, 18.0, 21.42], [0.01, 11.38, 21.54], [0.03, 15.73, 21.5], [2.88, 10.92, 21.94], [4.39, 15.95, 22.45], [1.42, 15.99, 22.42], [0.01, 19.2, 22.56], [2.93, 20.55, 23.52], [1.47, 13.07, 23.35], [4.48, 12.86, 23.75], [2.9, 17.84, 24.19], [0.21, 13.23, 24.51], [0.02, 17.6, 24.56], [2.82, 10.84, 24.67], [2.95, 15.12, 24.53], [2.89, 19.44, 24.81], [0.12, 14.86, 24.97], [1.45, 19.63, 25.64], [4.3, 19.6, 25.71], [0.69, 12.18, 25.71], [4.37, 16.62, 46.42], [1.41, 13.85, 46.3], [3.24, 6.56, 44.59], [2.51, 12.99, 44.5], [5.72, 15.3, 45.1], [1.46, 11.06, 43.6], [4.36, 8.49, 43.54], [4.38, 13.94, 43.49], [1.34, 16.52, 43.46], [0.0, 12.45, 42.12], [0.01, 7.1, 42.15], [2.89, 9.77, 42.14], [4.34, 16.55, 40.85], [1.49, 13.93, 40.79], [1.39, 8.48, 40.76], [4.3, 11.09, 40.71], [2.88, 17.94, 39.42], [2.88, 12.53, 39.41], [0.0, 15.23, 39.42], [1.46, 11.08, 38.13], [4.37, 8.48, 38.07], [4.27, 13.93, 38.04], [1.42, 16.54, 37.99], [0.01, 12.49, 36.7], [0.0, 17.98, 36.69], [2.88, 9.78, 36.7], [4.33, 16.53, 35.41], [1.49, 13.93, 35.35], [1.39, 8.48, 35.32], [4.3, 11.09, 35.27], [2.88, 17.94, 33.98], [2.88, 12.53, 33.97], [0.0, 15.23, 33.98], [1.44, 11.01, 32.82], [4.38, 8.51, 32.73], [4.24, 13.92, 32.6], [1.41, 16.58, 32.55], [5.69, 12.31, 31.42], [5.75, 18.11, 31.31], [2.85, 9.73, 31.37], [4.43, 16.57, 30.05], [1.28, 13.88, 30.15], [1.39, 8.53, 29.94], [4.25, 10.99, 29.88], [2.57, 17.62, 28.97], [3.11, 12.91, 29.13], [5.76, 15.21, 28.52], [4.25, 13.79, 27.38], [1.49, 16.46, 27.27], [4.37, 5.72, 46.42], [1.41, 2.95, 46.3], [3.24, 17.46, 44.59], [2.51, 2.09, 44.5], [5.72, 4.39, 45.1], [1.46, 0.16, 43.6], [4.36, 19.39, 43.54], [4.38, 3.04, 43.49], [1.34, 5.62, 43.46], [0.0, 1.54, 42.12], [0.01, 18.0, 42.15], [2.89, 20.67, 42.14], [4.34, 5.64, 40.85], [1.49, 3.03, 40.79], [1.39, 19.39, 40.76], [4.3, 0.18, 40.71], [2.88, 7.03, 39.42], [2.88, 1.62, 39.41], [0.0, 4.33, 39.42], [1.46, 0.18, 38.13], [4.37, 19.38, 38.07], [4.27, 3.03, 38.04], [1.42, 5.63, 37.99], [0.01, 1.58, 36.7], [0.0, 7.07, 36.69], [2.88, 20.68, 36.7], [4.33, 5.63, 35.41], [1.49, 3.03, 35.35], [1.39, 19.39, 35.32], [4.3, 0.18, 35.27], [2.88, 7.03, 33.98], [2.88, 1.62, 33.97], [0.0, 4.33, 33.98], [1.46, 0.21, 32.61], [4.3, 19.47, 32.63], [4.34, 2.96, 32.58], [1.45, 5.63, 32.55], [0.0, 1.52, 31.01], [0.01, 7.12, 31.34], [2.89, 20.78, 31.15], [4.41, 5.55, 30.16], [1.73, 2.9, 29.84], [1.34, 19.47, 29.84], [4.21, 0.16, 29.53], [2.67, 6.65, 29.0], [2.97, 1.83, 28.0], [0.23, 4.36, 28.67], [4.94, 2.82, 27.28], [1.17, 6.02, 27.35]], "largest_force_eV_per_A": 0.066}, "notes_on_the_results": {"warnings": ["ZnAl₂Se₄'s bare levels, and so the dipole, are those of its partly filled plane, and may be far from a real surface's. So may the line-up, where the crystals hardly bond."]}, "run_times": ["structure search with the learned potential PET-MAD and D3 (254 atoms): 1,151 s on 16 vCPUs (AMD EPYC).", "r²SCAN+rVV10 potentials and edges of a bulk crystal in our DFT code, 2 runs (7 to 13 atoms): 7 to 8 s each on 16 vCPUs (AMD EPYC).", "HSE06 band edges of a bulk crystal in our DFT code, 2 runs (7 to 13 atoms): 12 to 15 s each on 16 vCPUs (AMD EPYC).", "r²SCAN+rVV10 relaxation of a slab in our DFT code (254 atoms): 650 s on 60 vCPUs (AMD EPYC).", "r²SCAN+rVV10 single point of a slab in our DFT code (254 atoms): 339 s on 60 vCPUs (AMD EPYC).", "r²SCAN+rVV10 relaxation of a slab in our DFT code, 2 runs (98 to 156 atoms): 95 to 264 s each on 16 vCPUs (AMD EPYC).", "r²SCAN+rVV10 single point of a slab in our DFT code, 2 runs (98 to 156 atoms): 112 to 145 s each on 16 vCPUs (AMD EPYC, Intel Xeon)."]}